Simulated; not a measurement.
{"reaction": "GaF3 + N2H4 → Ga(NH2NH)F2 + HF", "what": "Protolysis in the gas: the NH2NH of N2H4 takes the place of F on Ga, and that leaves with its H.", "about": "One reaction of two uncharged molecules in the gas. The first is a precursor for atomic layer or chemical vapour deposition, a fragment of one or the product of its earlier exchanges, and the other a co-reactant, etchant, by-product or radical that it may meet. Such reactions run where doses overlap, and are only analogues of those on a surface. The reaction was listed by rule, so the same pair may react faster in another way, and its molecules may never have been made. Each is taken as a monomer, though some, such as BH3 and many of Al's, dimerise. Formulas show which atoms are joined, and no multiple bonds.", "method": {"program": "PySCF 2.15.1, in Gaussian basis sets with density fitting. Elements beyond Kr have scalar-relativistic core potentials, and lighter ones no relativity.", "search": "The learned potential OrbMol-v2 searched each molecule's shapes, conformers and spins. It sought the path from random guesses with the bonds half made, and by drawing the free molecules together, and followed each saddle down on both sides. Isomers of one complex are taken to interconvert freely.", "structures": "The lowest few forms of each molecule and the lowest path's saddles were relaxed in ωB97X-D3(BJ), in def2-TZVP with def2-SVP on C and H. So were that path's intermediates, and the reactants' complex and the deepest one where the potential binds them by over 34 kJ/mol, in one whole spin. That functional also gave the harmonic vibrations (by finite differences), the dipoles, the Mayer bond orders and the Hirshfeld charges, whose free atoms are spherical, spin-restricted Hartree–Fock ones.", "energies": "Single points on those structures in def2-TZVPD, with no counterpoise correction. ωB97M-V is the main method, and each molecule has the spin that is lowest in it. Open shells are unrestricted, and so is a singlet saddle, pair's complex or molecule with a partly filled d shell, where ωB97X-D3(BJ) finds that lower. Those states were tested for stability only in that functional, from which the others start. The d⁰ molecules of Cr, Ru and Os were tested too, unless a doubt says otherwise, but are taken as open shells only where all four functionals prefer that by 8 kJ/mol or more, since exact exchange favours it. Other singlet molecules are restricted and untested. r²SCAN has no exact exchange, and usually puts barriers too low. Spin–orbit coupling is left out, but for the levels of free O, OH and halogen atoms, which are from separate first-order PBE0 runs in our DFT code.", "CCSD(T)": "On restricted Hartree–Fock orbitals with a frozen core, in def2-TZVPP, plus MP2's change on going to def2-QZVPP. It isn't extrapolated to a complete basis. Transition metals' outer s and p shells, and the d shells of Ga to Br and In to I, are correlated in these valence bases with no counterpoise correction, which overbinds their saddles and complexes (by up to 26 kJ/mol, or 39%, in a few tests in MP2).", "thermal_terms": "Ideal gases at 1 bar, of rigid rotors with unscaled harmonic vibrations, each in one conformer. The entropy of modes under about 100 cm⁻¹ is damped by Grimme's formula. All the methods share these terms.", "rates": "Transition-state theory from the free reactants over each saddle, with Eckart's tunnelling. That is in series with their meeting, as hard spheres 5 Å across, and with the products' parting, by detailed balance with such a meeting (or for a single product, with its falling apart at kT/h). They're forward rates, in the limit of high pressure, with any complex in a steady state. An error of 10 kJ/mol changes one eightfold at 300 °C. The shared entropies' error can be tenfold too, and isn't in the spread."}, "known_errors": ["Against measurements on small molecules, ωB97M-V missed three of our five marks. Its reaction enthalpies are off by 7 kJ/mol on average (8%) in 27 cases with no transition metal, which passed, and by 20 (24%) in 14 with one, which missed. Its 16 rates of abstraction are off threefold on average, which passed. Its 12 other rates are off twentyfold, and their changes between like cases by 106%, which missed. The worst are its only two of transition metals: Ti(NMe2)4 with NH3 is ten million times too slow, for no known reason, and Fe(CO)4 with H2, which changes spin, 20,000 times too fast. Its 20 activation energies are off by 7 kJ/mol (42%), which missed. In that order CCSD(T), which lacks that Ti case, is off by 6%, 16%, elevenfold, eightfold and 21%. Four more cases have no calculated rate. Nearly all the rates are of silanes and germanes, and none is of Mo, W, Ru, Rh or Ir, nor of an exchange between centres, a silylation, an addition to an oxo or a transfer of O.", "In 47 random cases with a rate, most of them small, a separate search from other random starts gave one over ten times higher in 1 (2%), by 300,000 times, and over ten times lower in 2.", "DFT refines only the potential's lowest saddle for a stage, unless that fails. "], "molecules": {"GaF3": {"spin": "singlet", "reacting_bonds": ["Ga–F 1.73 Å, order 1.06"], "charges_e": ["Ga +0.83"], "dipole_D": 0.02, "symmetry_number": 6}, "N2H4": {"spin": "singlet", "reacting_bonds": ["H–N 1.02 Å, order 0.99"], "dipole_D": 2.04, "symmetry_number": 2}, "Ga(NH2NH)F2": {"spin": "singlet", "reacting_bonds": ["Ga–N 1.80 Å, order 1.25; summed over that group's 2 donor atoms, 1.31"], "charges_e": ["Ga +0.71"], "dipole_D": 2.05, "symmetry_number": 1}, "HF": {"spin": "singlet", "reacting_bonds": ["H–F 0.93 Å, order 0.97"], "dipole_D": 1.9, "symmetry_number": 1}}, "reaction_enthalpy_at_298_K_kJ_mol": {"ωB97M-V": 30.0, "PW6B95-D3(BJ)": 30.1, "PBE0-D3(BJ)": 26.4, "r²SCAN-D4": 31.2, "CCSD(T)": 25.8, "range": "5.4 kJ/mol, 19% of their mean size", "signs": "agree"}, "of_which_zero_point_kJ_mol": -7.5, "reaction_entropy_at_298_K_J_mol_K": -4.9, "ωB97M-V_reaction_free_energy_at_1_bar_kJ_mol": {"100 °C": 32.0, "200 °C": 32.4, "300 °C": 32.6, "400 °C": 32.6}, "paths": [{"whole_spin": "singlet", "tries": 64, "path": "The lowest found. A lower one may exist.", "stages": [{"no_barrier": "On the potential the free products can fall together into the reactants' complex with no barrier. ωB97X-D3(BJ) single points at 21 places on that approach, from +0 to -216 kJ/mol over those molecules in their lowest spins, show none over 4 kJ/mol, though one between two of them wouldn't show, and that functional and basis tend to bind more than ωB97M-V does."}], "lowest_complexes_found": [{"what": "the reactants' complex", "enthalpy_over_the_free_reactants_at_298_K_kJ_mol": {"ωB97M-V": -160.9, "PW6B95-D3(BJ)": -156.3, "PBE0-D3(BJ)": -161.0, "r²SCAN-D4": -166.8, "range": "10.5 kJ/mol, 7% of their mean size", "signs": "agree"}, "entropy_at_298_K_J_mol_K": -144.5, "parting": ["Ga–F 1.77 Å, order 0.92", "H–N 1.02 Å, order 0.98"], "forming": ["Ga–N 2.05 Å, order 0.56; summed over that group's 2 donor atoms, 0.59", "H–F 2.14 Å, order 0.04"], "charge_on_the_first_reactants_atoms_e": -0.34}]}], "rates": {"no_saddle": "The methods enter only by the reaction's free energy, so their agreement says nothing of the rate's error.", "°C": [100, 200, 300, 400], "log10_rate_constant_cm3_per_molecule_and_s": {"ωB97M-V": [-13.8, -12.8, -12.2, -11.7], "PW6B95-D3(BJ)": [-13.8, -12.8, -12.2, -11.7], "PBE0-D3(BJ)": [-13.2, -12.4, -11.8, -11.4], "r²SCAN-D4": [-13.9, -12.9, -12.3, -11.8], "CCSD(T)": [-13.2, -12.3, -11.8, -11.4], "range": [0.7, 0.6, 0.5, 0.4]}, "ωB97M-V_log10_chance_per_collision": [-4.4, -3.5, -2.9, -2.4], "ωB97M-V_limited_at_300_°C_by": "the products' parting, so this is only a ceiling, and the need to line up can make the real rate far lower"}, "doubts": ["Some of these results are doubtful; see the notes after them."], "notes_on_the_results": {"doubts": ["At 100 °C and 1 bar a complex's free energy in ωB97M-V is 107 kJ/mol under both the free reactants' and the products'. So once collisions have cooled it the pair can be held there, and the products may come far more slowly than this rate, which counts only free reactants."]}, "run_times": ["search over shapes, conformers and spins, with the learned potential OrbMol-v2, 4 runs (2 to 8 atoms): 12 to 28 s each on 4 vCPUs (AMD EPYC, Intel Xeon).", "ωB97X-D3(BJ) relaxations and vibrations, and single points in four functionals, in PySCF, 3 runs (2 to 6 atoms): 10 to 86 s each on 4 vCPUs (AMD EPYC, Intel Xeon).", "ωB97X-D3(BJ) relaxations and vibrations, and single points in four functionals, in PySCF (8 atoms): 329 s on 8 vCPUs (AMD EPYC).", "search for a reaction's path, with the learned potential OrbMol-v2 (10 atoms): 185 s on 16 vCPUs (AMD EPYC).", "ωB97X-D3(BJ) single points along a path, in PySCF (10 atoms): 173 s on 8 vCPUs (Intel Xeon).", "ωB97X-D3(BJ) relaxation of a complex, its vibrations, and single points in four functionals, in PySCF (10 atoms): 313 s on 8 vCPUs (AMD EPYC).", "CCSD(T) in a triple-zeta basis, and MP2 in that and a quadruple-zeta one, in PySCF, 3 runs (2 to 6 atoms): 4 to 91 s each on 4 vCPUs (AMD EPYC, Intel Xeon).", "CCSD(T) in a triple-zeta basis, and MP2 in that and a quadruple-zeta one, in PySCF (8 atoms): 257 s on 8 vCPUs (AMD EPYC)."]}